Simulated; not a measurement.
{"formula": "Zr2Mo3Si4", "space_group": "Pnma", "property": "Bader charges", "method": {"name": "r²SCAN, with Bader's analysis of the density", "program": "our DFT code", "known_error": "In our tests on over 100 crystals, our DFT code's and VASP's mean charges of an element differed by 0.01 e in the median, and by about 0.3 e at most, in perchlorates, where our DFT code's match a calculation with all the electrons."}, "notes": ["Sites are numbered by element in the order of the structure's list, and are given only where an element's atoms differ by 0.05 e or more.", "A Bader charge is not an oxidation state: in a salt it's usually smaller, and in an alloy it also counts how the atoms share the space.", "Our own script averages the atoms' charges, and gives any maximum of the density on a bond between two like atoms of a non-metal or metalloid to those atoms.", "Electrons between the atoms, as in an electride, count as an atom's unless the density has a maximum there."], "caution": "The crystal's structure or ground state is in some doubt; see the notes after the results.", "structure": {"cell": {"a": 6.598, "b": 12.602, "c": 6.756}, "sites": [["Zr", "8d", 0.0042, 0.0943, 0.1701], ["Mo", "4c", 0.1666, 0.25, 0.4883], ["Mo", "8d", 0.1685, 0.6235, 0.3345], ["Si", "4c", 0.0339, 0.25, 0.8749], ["Si", "4c", 0.2984, 0.25, 0.1344], ["Si", "8d", 0.165, 0.0429, 0.5415]], "relaxed_in": "r²SCAN", "starting_structure": "a guess, made by putting other elements into another crystal's structure, and relaxing or resizing it with learned potentials"}, "values": {"mean_charges_e": {"Zr": 1.48, "Mo": 0.16, "Si": -0.86}, "charges_of_unlike_sites_e": {"Mo1": 0.21, "Mo2": 0.13, "Si1": -0.69, "Si2": -0.91, "Si3": -0.92}, "mean_basin_volumes_Å3": {"Zr": 13.8, "Mo": 15.8, "Si": 16.3}}, "ground_state": {"method": "r²SCAN", "program": "our DFT code", "energy_above_hull_meV_per_atom": 0, "magnetic_order": "none"}, "notes_on_the_results": {"notes": ["The remaining notes are on the crystal's structure and ground state.", "Learned potentials relaxed some other structures of this formula and put them higher, and DFT didn't calculate them, so one may still be lower."]}, "run_times": {"this_property": ["Our DFT code, r²SCAN single point with Bader charges (36 atoms, 180 k-points): 53 s on 16 vCPUs (Intel Xeon)."]}}